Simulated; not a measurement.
{"formula": "Mn3Zn22", "space_group": "C2/m", "property": "Bader charges", "method": {"name": "r²SCAN, with Bader's analysis of the density", "program": "our DFT code", "known_error": "In our tests on over 100 crystals, our DFT code's and VASP's mean charges of an element differed by 0.01 e in the median, and by about 0.3 e at most, in perchlorates, where our DFT code's match a calculation with all the electrons."}, "notes": ["Sites are numbered by element in the order of the structure's list, and are given only where an element's atoms differ by 0.05 e or more.", "A Bader charge is not an oxidation state: in a salt it's usually smaller, and in an alloy it also counts how the atoms share the space.", "Our own script averages the atoms' charges, and gives any maximum of the density on a bond between two like atoms of a non-metal or metalloid to those atoms.", "Electrons between the atoms, as in an electride, count as an atom's unless the density has a maximum there.", "The remaining notes are on the crystal's structure and ground state.", "r²SCAN can give a metal moments that are too large, or that the real one lacks, and can choose the wrong order."], "structure": {"cell": {"a": 13.317, "b": 7.51, "c": 7.708, "beta": 110.4}, "sites": [["Mn", "2a", 0, 0, 0], ["Mn", "4i", 0.3476, 0, 0.5601], ["Zn", "4h", 0, 0.3166, 0.5], ["Zn", "4i", 0.0221, 0, 0.6756], ["Zn", "4i", 0.1718, 0, 0.2856], ["Zn", "4i", 0.316, 0, 0.8792], ["Zn", "4i", 0.3555, 0, 0.2257], ["Zn", "8j", 0.0417, 0.2943, 0.1855], ["Zn", "8j", 0.1593, 0.1802, 0.9712], ["Zn", "8j", 0.1905, 0.1867, 0.601]], "relaxed_in": "r²SCAN", "starting_structure": "a guess, made by putting other elements into another crystal's structure, and relaxing or resizing it with learned potentials"}, "values": {"mean_charges_e": {"Mn": 0.25, "Zn": -0.03}, "charges_of_unlike_sites_e": {"Mn1": 0.19, "Mn2": 0.28, "Zn1": -0.14, "Zn2": -0.01, "Zn3": -0.07, "Zn4": -0.12, "Zn5": 0.03, "Zn6": -0.03, "Zn7": -0.02, "Zn8": 0.02}, "mean_basin_volumes_Å3": {"Mn": 12.4, "Zn": 14.7}}, "ground_state": {"method": "r²SCAN", "program": "our DFT code", "energy_above_hull_meV_per_atom": 21, "magnetic_order": "ferrimagnetic"}, "run_times": {"this_property": ["Our DFT code, r²SCAN single point with Bader charges (25 atoms, 245 k-points, spin-polarised): 4.3 min on 16 vCPUs (Intel Xeon)."]}}